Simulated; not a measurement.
{"material": "R-3m KErTe₂(10-14) on Pnnm OsSb₂(110)", "family": "junctions of semiconductors and insulators", "design": {"substrate": "OsSb2", "film": "KErTe2", "fit": 1}, "method": "One abrupt interface between two stoichiometric slabs in vacuum, at 0 K, with the film strained to the substrate. Indices are on the axes of each space group's standard setting. Each crystal was relaxed beforehand in r²SCAN+rVV10 in VASP. The learned potential PET-MAD ranked its faces and endings, and with D3 chose the arrangement, and but for magnetic metals and some other magnets set the film's thinning and inner displacements and each slab's far face, which DFT holds as they are. r²SCAN+rVV10 in our DFT code (PAW, 480 eV, dipole correction) relaxed up to 6 Å on each side of the interface, and the same atoms of each slab alone, for up to three pairs of endings. The values are those of the pair with the highest work of separation less the cost of its two cuts, which is the potential's less what the bare slabs gain in DFT. Band edges are those of the unstrained bulk crystals in HSE06, plus any spin–orbit shift from r²SCAN in VASP, lined up by the atoms' potentials in each slab's middle, and followed to the interface along any field there.", "check_against_measurements": {"summary": "The valence offsets were compared with published measurements on 103 pairs, whatever face was measured, and the conduction offsets on 40, many of them derived from measured gaps. They were 0.91 and 0.93 eV off (root mean square). Half of the valence offsets were within 0.38 eV, but 19 missed by over 1 eV, and the worst by 3.9 eV. Sorted afterwards, those with a face that is said to be made neutral by a partly filled plane, or with a warning of a field, did no better than predicting no change, and those with a gap of over 6 eV were about 1.2 eV off. The work and the dipole are unchecked. About a fifth of the library was added after this comparison: most of its magnets, ordered alloys and semimetals, every crystal of over 24 atoms, and those with Pr, Nd or a noble gas.", "properties": {"valence offset": {"bar": "missed, with a mean error in a change of 0.92 eV, against a bar of 0.35 and 1.76 for predicting no change", "least_change_taken_as_resolved": "0.95 eV"}, "conduction offset": {"bar": "missed, with a mean error in a change of 0.70 eV, against a bar of 0.35 and 1.42 for predicting no change", "least_change_taken_as_resolved": "0.95 eV"}}}, "known_limit": "Where our DFT code holds a lanthanide's 4f shell in the core, it uses pslibrary's PAW files with an added f projector. That projector was set by agreement with VASP, so a repeat in VASP isn't wholly independent.", "warnings": ["The 4f electrons of Er are held in the core, as for a trivalent atom, by pslibrary's PAW files with an added f projector that was set by agreement with VASP.", "Nothing tests how far the two crystals would react in time, or whether this interface could be grown. Other faces, endings or oxygen contents can give very different values."], "caution": "Some of these results are doubtful; see the notes after them.", "substrate": {"formula": "OsSb2", "space_group": "Pnnm", "lattice_lengths_A": [5.95, 6.703, 3.226], "face": "(110)", "cells_in_the_ending": 1, "outer_planes_before_relaxing": "Sb, Sb at 1.3 Å, Os₂ at 2.0 Å, Sb at 2.8 Å", "on_the_relaxed_bare_face": "each element's outermost atom lies at a depth of 0.0 Å for Sb and 1.6 Å for Os", "hse06_gap_eV": 0.88, "r2scan_rvv10_gap_without_spin_orbit_coupling_eV": 0.51, "spin_orbit_coupling_included": true, "bare_ionisation_energy_eV": 5.13, "bare_electron_affinity_eV": 4.24}, "film": {"formula": "KErTe2", "space_group": "R-3m", "lattice_lengths_A": [4.428, 4.428, 24.321], "face": "(10-14)", "cells_in_the_ending": 1, "outer_planes_before_relaxing": "KErTe, Te at 0.3 Å", "on_the_relaxed_bare_face": "each element's outermost atom lies at a depth of 0.0 Å for Te, 0.1 Å for K and 0.5 Å for Er", "note": "The lattice lengths are the unstrained crystal's, and the bare levels the strained film's.", "hse06_gap_eV": 1.65, "r2scan_rvv10_gap_without_spin_orbit_coupling_eV": 1.6, "spin_orbit_coupling_included": true, "bare_ionisation_energy_eV": 4.59, "bare_electron_affinity_eV": 2.94}, "fit": "2 cells of KErTe₂(10-14) on 3 of OsSb₂(110), with [1-210] along [1-10], in 86.7 Å² and 138 atoms; the film is strained by +1.2% and +1.0% in the plane and −0.1% along its normal", "values": {"valence_offset_eV": 0.02, "conduction_offset_eV": 0.78, "work_of_separation_J_per_m2": 0.53, "shortest_distance_across_A": 2.93, "interface_dipole_eV": -0.51, "alignment": "between types I and II, as the two valence edges are nearly level"}, "standard_errors": {}, "definitions": {"valence_offset_eV": "The film's valence edge less the substrate's.", "conduction_offset_eV": "The film's conduction edge less the substrate's.", "work_of_separation_J_per_m2": "The energy to part the interface into two relaxed slabs, with the film still strained.", "shortest_distance_across_A": "The shortest distance between an atom of the substrate and one of the film.", "interface_dipole_eV": "How far joining raises the film's levels against the substrate's, from where a common vacuum level puts them."}, "search": ["the learned potential PET-MAD, with D3's dispersion, relaxed 32 placings, and has a work of separation of 0.53 J/m² for this one", "OsSb₂ ends, before relaxing and in one cell of its face, in Sb, Sb at 1.3 Å, Os₂ at 2.0 Å, Sb at 2.8 Å", "KErTe₂ ends, before relaxing and in one cell of its face, in KErTe, Te at 0.3 Å", "the potential has no spin, and was given Y in place of Er"], "other_endings": [], "bonding": "shortest distance across 2.93 Å (Te–Sb, the film's atom first); contacts within 1.17 times their covalent radii and 0.7 Å of both atoms' shortest: Te–Sb 2.3 per nm² at 2.93–3.12 Å, Er–Sb 3.5 per nm² at 3.20–3.41 Å, K–Sb 3.5 per nm² at 3.31–3.68 Å", "structure": {"cell_A": [[0.0, 8.963, 0.0], [-9.677, 0.0, 0.0], [0.0, 0.0, 53.76]], "symbols": "Sb Sb Os Os Sb Sb Sb Sb Os Os Sb Sb Sb Sb Os Os Sb Sb Sb Sb Os Os Sb Sb Sb Sb Os Os Sb Sb Sb Sb Os Os Sb Sb Sb Sb Os Os Sb Sb Sb Sb Os Os Sb Sb Sb Sb Os Os Sb Sb Sb Sb Os Os Sb Sb Sb Sb Os Os Sb Sb Sb Sb Os Os Sb Sb Sb Sb Os Os Sb Sb Sb Sb Os Os Sb Sb Sb Sb Os Os Sb Sb Te K Er Te Te K Er Te Te K Er Te Te K Er Te Te K Er Te Te K Er Te Te K Er Te Te K Er Te Te K Er Te Te K Er Te Te K Er Te Te K Er Te", "substrate_atoms": 90, "positions_from_the_learned_potential_A": [[-6.45, 3.89, 6.61], [-4.84, 8.83, 7.56], [-6.45, 6.88, 8.34], [-4.84, 2.43, 8.24], [-4.84, 4.96, 9.16], [-6.45, 1.86, 10.29], [-6.45, 7.96, 10.71], [-4.84, 4.85, 11.98], [-6.45, 2.89, 12.77], [-4.84, 7.37, 12.77], [-4.84, 0.92, 13.55], [-6.45, 6.82, 14.81], [-6.45, 3.97, 15.17], [-4.84, 0.9, 16.43], [-6.45, 7.9, 17.22], [-4.84, 3.42, 17.22], [-4.84, 5.93, 18.0], [-6.45, 2.87, 19.26], [-6.45, 0.02, 19.62], [-4.84, 5.92, 20.88], [-6.45, 3.95, 21.67], [-4.84, 8.43, 21.67], [-4.84, 1.98, 22.45], [-6.46, 7.82, 23.71], [-6.46, 4.98, 24.13], [-4.95, 1.86, 25.25], [-6.5, 8.84, 26.04], [-4.82, 4.38, 26.15], [-4.83, 6.97, 26.85], [-6.41, 3.57, 28.08], [-3.23, 3.89, 6.61], [-1.61, 8.83, 7.56], [-3.23, 6.88, 8.34], [-1.62, 2.43, 8.24], [-1.61, 4.96, 9.16], [-3.23, 1.86, 10.29], [-3.23, 7.96, 10.71], [-1.61, 4.85, 11.98], [-3.23, 2.89, 12.77], [-1.61, 7.37, 12.77], [-1.61, 0.92, 13.55], [-3.23, 6.82, 14.81], [-3.23, 3.97, 15.17], [-1.61, 0.9, 16.43], [-3.23, 7.9, 17.22], [-1.61, 3.42, 17.22], [-1.61, 5.93, 18.0], [-3.23, 2.87, 19.26], [-3.23, 0.02, 19.62], [-1.61, 5.92, 20.88], [-3.23, 3.95, 21.67], [-1.61, 8.43, 21.67], [-1.61, 1.98, 22.45], [-3.22, 7.87, 23.73], [-3.22, 4.99, 24.11], [-1.5, 1.86, 25.25], [-3.22, 0.06, 26.1], [-1.62, 4.38, 26.17], [-1.6, 6.98, 26.87], [-3.23, 2.66, 27.6], [-0.0, 3.89, 6.61], [-8.07, 8.83, 7.56], [-0.0, 6.88, 8.34], [-8.07, 2.43, 8.24], [-8.06, 4.96, 9.16], [-0.0, 1.86, 10.29], [-0.0, 7.96, 10.71], [-8.06, 4.85, 11.98], [0.0, 2.89, 12.77], [-8.06, 7.37, 12.77], [-8.06, 0.92, 13.55], [0.0, 6.82, 14.81], [0.0, 3.97, 15.17], [-8.06, 0.9, 16.43], [0.0, 7.9, 17.22], [-8.06, 3.42, 17.22], [-8.06, 5.93, 18.0], [0.0, 2.87, 19.26], [0.0, 0.02, 19.62], [-8.06, 5.92, 20.88], [0.0, 3.95, 21.67], [-8.06, 8.43, 21.67], [-8.06, 1.98, 22.45], [-9.67, 7.82, 23.71], [-9.67, 4.98, 24.14], [-8.05, 1.92, 25.37], [-9.62, 8.85, 26.04], [-8.07, 4.46, 26.21], [-8.07, 6.98, 27.25], [-0.01, 3.48, 28.04], [-1.31, 7.24, 47.15], [-4.06, 5.0, 47.03], [-9.0, 5.0, 46.66], [-6.83, 2.76, 46.78], [-8.92, 5.0, 43.7], [-1.95, 2.76, 43.7], [-6.74, 2.76, 43.68], [-4.62, 5.0, 43.52], [-6.82, 7.22, 40.57], [-9.51, 5.01, 40.4], [-4.67, 5.01, 40.4], [-2.52, 2.81, 40.22], [-4.75, 4.98, 37.34], [-7.44, 2.77, 37.16], [-2.6, 2.77, 37.16], [-0.45, 5.05, 36.98], [-2.67, 7.27, 34.02], [-5.36, 5.05, 33.93], [-0.52, 5.05, 33.87], [-8.07, 2.81, 33.79], [-0.53, 5.13, 30.74], [-3.23, 7.41, 30.22], [-8.08, 7.42, 30.6], [-6.0, 5.17, 30.55], [-1.31, 2.76, 47.15], [-4.06, 0.52, 47.03], [-9.0, 0.52, 46.66], [-6.83, 7.24, 46.78], [-8.92, 0.52, 43.7], [-1.95, 7.24, 43.7], [-6.74, 7.24, 43.68], [-4.62, 0.52, 43.52], [-6.82, 2.74, 40.57], [-9.51, 0.53, 40.4], [-4.67, 0.53, 40.4], [-2.52, 7.29, 40.22], [-4.75, 0.5, 37.34], [-7.44, 7.25, 37.16], [-2.6, 7.26, 37.16], [-0.45, 0.57, 36.98], [-2.66, 2.79, 34.12], [-5.37, 0.53, 33.93], [-0.51, 0.53, 33.88], [-8.06, 7.26, 33.73], [-0.58, 0.6, 30.82], [-3.3, 2.86, 30.9], [-8.05, 2.73, 30.73], [-5.96, 0.57, 30.58]], "relaxed_positions_A": [[-6.45, 3.89, 6.61], [-4.84, 8.83, 7.56], [-6.45, 6.88, 8.34], [-4.84, 2.43, 8.24], [-4.84, 4.96, 9.16], [-6.45, 1.86, 10.29], [-6.45, 7.96, 10.71], [-4.84, 4.85, 11.98], [-6.45, 2.89, 12.77], [-4.84, 7.37, 12.77], [-4.84, 0.92, 13.55], [-6.45, 6.82, 14.81], [-6.45, 3.97, 15.17], [-4.84, 0.9, 16.43], [-6.45, 7.9, 17.22], [-4.84, 3.42, 17.22], [-4.84, 5.93, 18.0], [-6.45, 2.87, 19.26], [-6.45, 0.02, 19.62], [-4.84, 5.92, 20.88], [-6.45, 3.95, 21.67], [-4.84, 8.43, 21.67], [-4.84, 1.98, 22.45], [-6.46, 7.83, 23.72], [-6.46, 4.99, 24.11], [-4.94, 1.9, 25.25], [-6.46, 8.87, 26.04], [-4.86, 4.44, 26.13], [-4.82, 6.99, 26.93], [-6.45, 3.6, 28.06], [-3.23, 3.89, 6.61], [-1.61, 8.83, 7.56], [-3.23, 6.88, 8.34], [-1.62, 2.43, 8.24], [-1.61, 4.96, 9.16], [-3.23, 1.86, 10.29], [-3.23, 7.96, 10.71], [-1.61, 4.85, 11.98], [-3.23, 2.89, 12.77], [-1.61, 7.37, 12.77], [-1.61, 0.92, 13.55], [-3.23, 6.82, 14.81], [-3.23, 3.97, 15.17], [-1.61, 0.9, 16.43], [-3.23, 7.9, 17.22], [-1.61, 3.42, 17.22], [-1.61, 5.93, 18.0], [-3.23, 2.87, 19.26], [-3.23, 0.02, 19.62], [-1.61, 5.92, 20.88], [-3.23, 3.95, 21.67], [-1.61, 8.43, 21.67], [-1.61, 1.98, 22.45], [-3.23, 7.87, 23.72], [-3.22, 5.01, 24.1], [-1.52, 1.9, 25.25], [-3.23, 0.05, 26.06], [-1.59, 4.43, 26.15], [-1.63, 7.0, 26.95], [-3.24, 2.76, 27.55], [-0.0, 3.89, 6.61], [-8.07, 8.83, 7.56], [-0.0, 6.88, 8.34], [-8.07, 2.43, 8.24], [-8.06, 4.96, 9.16], [-0.0, 1.86, 10.29], [-0.0, 7.96, 10.71], [-8.06, 4.85, 11.98], [0.0, 2.89, 12.77], [-8.06, 7.37, 12.77], [-8.06, 0.92, 13.55], [0.0, 6.82, 14.81], [0.0, 3.97, 15.17], [-8.06, 0.9, 16.43], [0.0, 7.9, 17.22], [-8.06, 3.42, 17.22], [-8.06, 5.93, 18.0], [0.0, 2.87, 19.26], [0.0, 0.02, 19.62], [-8.06, 5.92, 20.88], [0.0, 3.95, 21.67], [-8.06, 8.43, 21.67], [-8.06, 1.98, 22.45], [-9.67, 7.83, 23.71], [-9.68, 5.0, 24.11], [-8.06, 1.93, 25.38], [-9.68, 8.87, 26.03], [-8.07, 4.52, 26.18], [-8.07, 7.02, 27.15], [0.01, 3.52, 28.02], [-1.23, 7.23, 47.04], [-3.98, 4.99, 46.92], [-8.92, 4.98, 46.55], [-6.75, 2.74, 46.68], [-8.84, 4.99, 43.59], [-1.87, 2.75, 43.59], [-6.66, 2.74, 43.57], [-4.55, 4.99, 43.41], [-6.74, 7.21, 40.47], [-9.43, 5.0, 40.29], [-4.59, 5.0, 40.29], [-2.44, 2.79, 40.11], [-4.68, 4.97, 37.23], [-7.37, 2.76, 37.05], [-2.53, 2.76, 37.05], [-0.38, 5.04, 36.88], [-2.59, 7.25, 33.95], [-5.32, 5.04, 33.85], [-0.46, 5.03, 33.82], [-8.04, 2.8, 33.69], [-0.49, 5.13, 30.66], [-3.22, 7.39, 30.22], [-8.09, 7.45, 30.53], [-6.03, 5.18, 30.49], [-1.23, 2.75, 47.04], [-3.98, 0.5, 46.92], [-8.92, 0.5, 46.55], [-6.75, 7.22, 46.68], [-8.84, 0.5, 43.59], [-1.87, 7.23, 43.59], [-6.66, 7.23, 43.57], [-4.55, 0.5, 43.41], [-6.74, 2.73, 40.47], [-9.43, 0.52, 40.29], [-4.59, 0.52, 40.29], [-2.44, 7.28, 40.11], [-4.68, 0.49, 37.23], [-7.37, 7.24, 37.05], [-2.53, 7.24, 37.05], [-0.38, 0.55, 36.88], [-2.58, 2.79, 34.04], [-5.32, 0.51, 33.82], [-0.48, 0.52, 33.81], [-8.05, 7.25, 33.61], [-0.56, 0.61, 30.76], [-3.3, 2.84, 30.86], [-8.04, 2.71, 30.69], [-5.98, 0.56, 30.44]], "largest_force_eV_per_A": 0.071}, "notes_on_the_results": {"warnings": ["Alone, the slab of OsSb₂ has states deep in its gap, as a face that isn't fully reconstructed does. Its bare levels, the dipole and the work may therefore be far from a real surface's, and so may the line-up where the crystals hardly bond.", "The joined cell has next to no gap in r²SCAN, so the offsets depend on how the states there are filled.", "The joined cell has rearranged, moving an atom of Sb in OsSb₂ by 1.3 Å, and another search could end elsewhere."]}, "run_times": ["structure search with the learned potential PET-MAD and D3 (138 atoms): 273 s on 16 vCPUs (AMD EPYC).", "r²SCAN+rVV10 potentials and edges of a bulk crystal in our DFT code, 2 runs (4 to 6 atoms): 4 to 7 s each on 16 vCPUs (AMD EPYC).", "HSE06 band edges of a bulk crystal in our DFT code (6 atoms): 11 s on 16 vCPUs (AMD EPYC).", "HSE06 band edges of a bulk crystal in our DFT code (4 atoms): 27 s on 16 vCPUs (AMD EPYC).", "r²SCAN+rVV10 relaxation of a slab in our DFT code, 3 runs (48 to 138 atoms): 61 to 448 s each on 16 vCPUs (AMD EPYC, Intel Xeon).", "r²SCAN+rVV10 single point of a slab in our DFT code, 3 runs (48 to 138 atoms): 59 to 295 s each on 16 vCPUs (AMD EPYC, Intel Xeon)."]}